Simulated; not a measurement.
{"title": "Diffusion of Br through Ni₃Al, as an interstitial", "series": ["Br in intermetallic compounds, between the sites", "Light impurities in Ni₃Al, between the sites"], "method": "Plane-wave PAW DFT in VASP 6.6.1, in a neutral periodic cell of the ideal crystal, of fixed size, with no spin–orbit coupling. The supercells have no spin, though PBEsol tested the guest's main structures for a moment. The learned potentials PET-MAD-S 1.6 and PET-OMat-S 1.0 proposed structures and shaped the optimiser's steps, and give none of the values. r²SCAN relaxed them with quicker settings: a coarse 2×2×2 k-mesh, a smearing of 0.2 eV, a cutoff of 400 eV, and softer PAW datasets, some with fewer semicore shells. Those also gave the guest's force constants, by central differences with the host held still. Its final energies are single points at 500 eV, with the recommended or harder datasets, on a 6×6×6 mesh in the coarse mesh's density (Harris's energy), extrapolated from a smearing of 0.1 eV to none. For those each structure was given any symmetry that it had within 0.1 Å, and stretched to those datasets' lattice, which was relaxed at 800 eV. r²SCAN+rVV10, PBEsol and RPBE gave single points at those structures on the coarse mesh, stretched to each one's own lattice (for r²SCAN+rVV10 only to first order, by the pressure), and take r²SCAN's correction for the mesh and its force constants. Each relaxed its own gases and elements.", "search": "Between them the potentials found 19 forms and tried 158 paths. r²SCAN's runs on those that could matter numbered 27 for single points, 2 for relaxations and 2 for searches for saddles. Each new saddle that converged was followed down to its ends. Twenty random cases were searched again, harder and from another seed but with the same potentials. They gave no path that was over 0.02 eV (1%) lower. The guest may push out a host atom that stays near, but the crystal has no other defect. In a real film, grain boundaries are often much faster than the lattice.", "definitions": "A migration barrier is the highest saddle of the lowest path found on which the guest can travel without end in those directions, over its lowest form. Directions are on the conventional cell's three axes. The diffusivity is a lone interstitial's, from harmonic transition-state theory for each hop found, summed over the crystal's network of them. It counts only the guest's own vibrations, and leaves out the host's, tunnelling, recrossing, expansion, melting and changes of phase. The theory fails where a barrier is under a few kT, and an error of 0.1 eV is 0.75 decades at 400 °C. The activation energy and D₀ are those of the tangent to ln D against 1/kT. The permeability is the interstitials' steady flux times a film's thickness, with 1 bar of each named gas on one side and no guest on the other. It assumes a dilute solution, surfaces in equilibrium with the gases, and that no compound of the guest forms, so under a reactive gas it's only a coefficient, to be scaled down to the guest's real activity. A relaxation volume is the defect's swelling of the crystal at a fixed shape: the rise in the cell's pressure times its volume, over the bulk modulus for an even scaling of the perfect crystal. A free crystal's can differ much where the crystal is anisotropic or its atoms shift under pressure, and a small one even in sign. The strain energy is roughly what the even swelling would release, and hasn't been taken off.", "known_errors": "We found no sound measurement for this sort of guest and host, so these values are unchecked. In tests, a still finer mesh moved barriers by up to 0.04 eV (3%) in eight cases, harder datasets at 600 eV by up to 0.01 eV (1%) in six, and a self-consistent density by as much in five. The fine mesh's own correction can be 0.2 eV (about 10%), so the path that the coarse one chose may not be quite the lowest. The cell's size wasn't tested. Relaxation volumes come from the coarse mesh, and were up to 12% off for five interstitials, and probably about 20% for copper's vacancy, though one doubtful test gave 50%. A hop that seemed to lie well under the highest had only one single point, which can miss its top.", "doubts": ["With spin, r²SCAN makes this crystal ferromagnetic. These runs leave that out.", "Some of these results are doubtful; see the notes after them."], "host": {"name": "Ni₃Al", "structure": "Cu₃Au type", "space_group": "Pm-3m (221)", "r²SCAN lattice constants, Å": [3.523, 3.523, 3.523], "r²SCAN bulk modulus, under a uniform stretch with no relaxation, GPa": 203, "supercell": "108 sites, about 11 Å or more from their images", "formation energy, eV per atom": {"r²SCAN": -0.42, "r²SCAN+rVV10": -0.41, "PBEsol": -0.45, "RPBE": -0.42}, "r²SCAN mean Bader charges, e": {"Ni": -0.68, "Al": 2.03}}, "traps": "In r²SCAN, the Al vacancy binds this guest by 5.33 eV. In r²SCAN, the Ni vacancy binds this guest by 4.62 eV. With vacancies in equilibrium, r²SCAN has at most about 10^-23 of the guests as interstitials at 400 °C. So a measured diffusivity would be that much lower, unless the guest moves faster with vacancies, which wasn't calculated. Such traps lower the effective diffusivity, but not the steady permeation by interstitials.", "values": {"migration barrier in all three dimensions, eV": {"static": {"r²SCAN": 0.76, "r²SCAN+rVV10": 0.79, "PBEsol": 0.96, "RPBE": 0.63}, "with zero-point energies": {"r²SCAN": 0.75, "r²SCAN+rVV10": 0.77, "PBEsol": 0.94, "RPBE": 0.61}}, "agreement": "r²SCAN, r²SCAN+rVV10, PBEsol and RPBE put the lowest static barrier from 0.63 to 0.96 eV, a spread of 43% of r²SCAN's value. Only r²SCAN is at its own minimum and saddle, which may explain part of that.", "diffusivity": {"log₁₀ D, with D in m²/s": {"100 °C": {"r²SCAN": -16.8, "r²SCAN+rVV10": -17.2, "PBEsol": -19.3, "RPBE": -15.0}, "400 °C": {"r²SCAN": -12.3, "r²SCAN+rVV10": -12.5, "PBEsol": -13.6, "RPBE": -11.3}, "800 °C": {"r²SCAN": -10.2, "r²SCAN+rVV10": -10.3, "PBEsol": -11.0, "RPBE": -9.5}}, "activation energy at 400 °C, eV": {"r²SCAN": 0.75, "r²SCAN+rVV10": 0.78, "PBEsol": 0.94, "RPBE": 0.62}, "log₁₀ D₀ at 400 °C, with D₀ in m²/s": {"r²SCAN": -6.7, "r²SCAN+rVV10": -6.6, "PBEsol": -6.6, "RPBE": -6.6}}, "log₁₀ of the permeability, in atoms m⁻¹ s⁻¹": {"under Br₂": {"100 °C": {"r²SCAN": -71.7, "r²SCAN+rVV10": -70.8, "PBEsol": -64.2, "RPBE": -66.3}, "400 °C": {"r²SCAN": -32.0, "r²SCAN+rVV10": -31.5, "PBEsol": -27.9, "RPBE": -29.1}, "800 °C": {"r²SCAN": -13.6, "r²SCAN+rVV10": -13.3, "PBEsol": -11.0, "RPBE": -11.8}}, "under HBr and H₂": {"100 °C": {"r²SCAN": -79.4, "r²SCAN+rVV10": -78.3, "PBEsol": -71.8, "RPBE": -73.2}, "400 °C": {"r²SCAN": -36.5, "r²SCAN+rVV10": -35.9, "PBEsol": -32.2, "RPBE": -33.1}, "800 °C": {"r²SCAN": -16.6, "r²SCAN+rVV10": -16.2, "PBEsol": -13.9, "RPBE": -14.4}}}}, "the lowest form, in r²SCAN": {"form": "The guest lies 1.13 Å from the nearest site, which is one of Ni. Site with no atom of its own within 0.7 Å: Ni (1.1 Å from the guest). An atom of Ni (2.1 Å from the guest) lies off the sites, or shares one.", "guest's nearest atoms' distances, Å": {"Ni": [2.08, 2.15, 2.15, 2.15, 2.15, 2.51]}, "guest's Bader charge, e": -0.52, "guest's Bader volume, Å³": 14.6, "quanta of the guest's vibrations, meV": [33, 33, 37], "relaxation volume, Å³": 28.5, "strain energy of the fixed cell, eV": 0.44, "atoms around the guest (x y z from it, Å)": "Ni 0.00 0.00 -2.08; Ni 0.00 -2.00 0.80; Ni -2.00 0.00 0.80; Ni 2.00 0.00 0.80; Ni 0.00 2.00 0.80; Ni 0.00 0.00 2.51; Al -1.84 -1.84 -1.21; Al 1.84 -1.84 -1.21; Al -1.84 1.84 -1.21; Al 1.84 1.84 -1.21"}, "the highest saddle for travel in all three dimensions, in r²SCAN": {"on a hop in which": "an atom of Ni moves 1.52 Å and the guest moves 1.12 Å", "form": "The guest lies 0.89 Å from the nearest site, which is one of Ni. Sites with no atom of their own within 0.7 Å: Ni (0.9 Å from the guest), Ni (3.3 Å from the guest). An atom of Ni (2.1 Å from the guest) lies off the sites, or shares one. An atom of Ni (4.1 Å from the guest) lies off the sites, or shares one.", "guest's nearest atoms' distances, Å": {"Ni": [2.09, 2.14, 2.2, 2.2, 2.26], "Al": [2.71, 2.71]}, "guest's Bader charge, e": -0.52, "guest's Bader volume, Å³": 15.0, "quanta of the guest's vibrations across the path, meV": [28, 35], "relaxation volume, Å³": 29.8, "strain energy of the fixed cell, eV": 0.48, "atoms around the guest (x y z from it, Å)": "Ni -1.39 0.00 -1.57; Ni 1.86 0.00 1.05; Ni -0.16 -1.94 1.03; Ni -0.16 1.94 1.03; Ni -2.04 0.00 0.95; Al 1.71 -1.90 -0.92; Al 1.71 1.90 -0.92; Ni -0.16 0.00 2.73; Al -2.06 -2.04 -0.84; Al -2.06 2.04 -0.84; Ni 1.56 0.00 -2.61; Ni -0.20 -1.80 -2.68; Ni -0.20 1.80 -2.68; Ni 3.35 0.00 -0.88"}, "path": {"about": "These hops can be repeated without end, with any steps between forms that differ by under 0.35 Å, which are taken to have no barrier and aren't listed. Energies here are r²SCAN's with the quicker settings, which can be 0.1 eV or more off, over form A, which is the lowest. A form with no energy wasn't fully relaxed in DFT, and its shape may be a learned potential's.", "forms": {"A": {"energy, eV": 0.0, "form": "The guest lies 1.13 Å from the nearest site, which is one of Ni. Site with no atom of its own within 0.7 Å: Ni (1.1 Å from the guest). An atom of Ni (2.1 Å from the guest) lies off the sites, or shares one.", "guest's nearest atoms' distances, Å": {"Ni": [2.08, 2.15, 2.15, 2.15, 2.15, 2.51]}}, "B": {"energy, eV": 0.17, "form": "The guest lies 1.54 Å from the nearest site, which is one of Ni.", "guest's nearest atoms' distances, Å": {"Ni": [2.09, 2.09, 2.09, 2.22, 2.22, 2.22]}}, "C": {"energy, eV": null, "form": "The guest is on a site of Ni, 0.44 Å from its centre. Site with no atom of its own within 0.7 Å: Ni (2.9 Å from the guest). An atom of Ni (2.2 Å from the guest) lies off the sites, or shares one. An atom of Ni (3.7 Å from the guest) lies off the sites, or shares one.", "guest's nearest atoms' distances, Å": {"Ni": [2.15, 2.26, 2.33, 2.33, 2.46, 2.65], "Al": [2.62, 2.62]}}, "D": {"energy, eV": null, "form": "The guest is on a site of Ni, 0.37 Å from its centre. Site with no atom of its own within 0.7 Å: Ni (2.8 Å from the guest). An atom of Ni (2.2 Å from the guest) lies off the sites, or shares one. An atom of Ni (3.5 Å from the guest) lies off the sites, or shares one.", "guest's nearest atoms' distances, Å": {"Ni": [2.15, 2.3, 2.4, 2.47, 2.48, 2.67, 2.67, 2.76], "Al": [2.53, 2.53]}}, "E": {"energy, eV": null, "form": "The guest lies 1.03 Å from the nearest site, which is one of Ni. Site with no atom of its own within 0.7 Å: Ni (1.0 Å from the guest). An atom of Ni (2.1 Å from the guest) lies off the sites, or shares one.", "guest's nearest atoms' distances, Å": {"Ni": [2.06, 2.18, 2.19, 2.54], "Al": [2.37, 2.38]}}}, "hops": [{"from": "A", "to": "B", "top, eV": null, "note": "No saddle was shown to join these forms. The path is a learned potential's or a straight one, which DFT checked only by single points."}, {"from": "B", "to": "C", "in which": "an atom of Ni moves 1.52 Å and the guest moves 1.12 Å", "top, eV": 0.79}, {"from": "D", "to": "E", "in which": "an atom of Ni moves 0.88 Å", "top, eV": 0.76}, {"from": "E", "to": "D", "in which": "an atom of Ni moves 0.88 Å", "top, eV": 0.76}, {"from": "C", "to": "B", "in which": "an atom of Ni moves 1.52 Å and the guest moves 1.12 Å", "top, eV": 0.79}, {"from": "B", "to": "A", "top, eV": null, "note": "No saddle was shown to join these forms. The path is a learned potential's or a straight one, which DFT checked only by single points."}]}, "notes_on_the_results": {"doubts": ["The fixed cell holds 0.44 eV of strain with the lowest interstitial, and in a larger one its energy would probably be lower by half of that or more.", "The fixed cell holds 0.48 eV of strain with the highest saddle, and in a larger one its energy would probably be lower by half of that or more."]}, "run_times": ["a perfect crystal, relaxed in r²SCAN in VASP, 4 runs (1 to 4 atoms): 50 to 210 s each on 32 vCPUs (AMD EPYC, Intel Xeon).", "a perfect crystal, relaxed in PBEsol in VASP, 3 runs (1 to 4 atoms): 27 to 46 s each on 32 vCPUs (AMD EPYC, Intel Xeon).", "a perfect crystal, relaxed in RPBE in VASP, 3 runs (1 to 4 atoms): 27 to 111 s each on 32 vCPUs (AMD EPYC, Intel Xeon).", "a perfect crystal, relaxed in r²SCAN+rVV10 in VASP, 3 runs (1 to 4 atoms): 52 to 128 s each on 32 vCPUs (AMD EPYC, Intel Xeon).", "a reference gas, relaxed in r²SCAN in VASP, with its vibrations, 3 runs (2 atoms): 171 to 225 s each on 16 vCPUs (AMD EPYC).", "a reference gas, relaxed in PBEsol in VASP, with its vibrations, 3 runs (2 atoms): 78 to 195 s each on 16 vCPUs (AMD EPYC).", "a reference gas, relaxed in RPBE in VASP, with its vibrations, 3 runs (2 atoms): 80 to 177 s each on 16 vCPUs (AMD EPYC).", "a reference gas, relaxed in r²SCAN+rVV10 in VASP, with its vibrations, 3 runs (2 atoms): 389 to 766 s each on 16 vCPUs (AMD EPYC).", "single points in r²SCAN and r²SCAN+rVV10 in VASP, with Bader charges by critic2, and r²SCAN's levels on the fine mesh, 4 runs (108 to 109 atoms): 2,007 to 4,942 s each on 32 vCPUs (AMD EPYC, Intel Xeon).", "a PBEsol single point in VASP, on the coarse mesh, 4 runs (108 to 109 atoms): 553 to 844 s each on 16 vCPUs (AMD EPYC).", "a RPBE single point in VASP, on the coarse mesh, 4 runs (108 to 109 atoms): 774 to 1,128 s each on 16 vCPUs (AMD EPYC, Intel Xeon).", "a search for forms and paths with the learned potential PET-MAD-S 1.6, which only proposes structures (109 atoms): 2,853 s on 8 vCPUs (AMD EPYC).", "a search for forms and paths with the learned potential PET-OMat-S 1.0, which only proposes structures (109 atoms): 527 s on 8 vCPUs (Intel Xeon).", "the choice of the next runs, with any further paths from the learned potential PET-MAD-S 1.6, 4 runs: 3 to 5 s each on 4 vCPUs (AMD EPYC, Intel Xeon).", "a r²SCAN single point in VASP, to screen a proposed structure, 27 runs (109 atoms): 707 to 2,344 s each on 16 vCPUs (AMD EPYC, Intel Xeon).", "a r²SCAN relaxation in VASP, with the guest's force constants, 2 runs (109 atoms): 1,963 to 2,340 s each on 32 vCPUs (AMD EPYC, Intel Xeon).", "a r²SCAN search for a saddle in VASP, with the guest's force constants and a descent to its ends, 2 runs (109 atoms): 2,492 to 6,334 s each on 32 vCPUs (AMD EPYC, Intel Xeon).", "PBEsol single points in VASP, with and without spin, 2 runs (109 atoms): 2,314 to 3,080 s each on 16 vCPUs (AMD EPYC)."]}